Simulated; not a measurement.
{"material": "Pmmm KAuO₂(001) on I4/mcm KInTe₂(110)", "family": "junctions of semiconductors and insulators", "design": {"substrate": "KInTe2", "film": "KAuO2", "fit": 1}, "method": "One abrupt interface between two stoichiometric slabs in vacuum, at 0 K, with the film strained to the substrate. Indices are on the axes of each space group's standard setting. Each crystal was relaxed beforehand in r²SCAN+rVV10 in VASP. The learned potential PET-MAD ranked its faces and endings, and with D3 chose the arrangement, and but for magnetic metals and some other magnets set the film's thinning and inner displacements and each slab's far face, which DFT holds as they are. r²SCAN+rVV10 in our DFT code (PAW, 480 eV, dipole correction) relaxed up to 6 Å on each side of the interface, and the same atoms of each slab alone, for up to three pairs of endings. The values are those of the pair with the highest work of separation less the cost of its two cuts, which is the potential's less what the bare slabs gain in DFT. Band edges are those of the unstrained bulk crystals in HSE06, plus any spin–orbit shift from r²SCAN in VASP, lined up by the atoms' potentials in each slab's middle, and followed to the interface along any field there.", "check_against_measurements": {"summary": "The valence offsets were compared with published measurements on 103 pairs, whatever face was measured, and the conduction offsets on 40, many of them derived from measured gaps. They were 0.91 and 0.93 eV off (root mean square). Half of the valence offsets were within 0.38 eV, but 19 missed by over 1 eV, and the worst by 3.9 eV. Sorted afterwards, those with a face that is said to be made neutral by a partly filled plane, or with a warning of a field, did no better than predicting no change, and those with a gap of over 6 eV were about 1.2 eV off. The work and the dipole are unchecked. About a fifth of the library was added after this comparison: most of its magnets, ordered alloys and semimetals, every crystal of over 24 atoms, and those with Pr, Nd or a noble gas.", "properties": {"valence offset": {"bar": "missed, with a mean error in a change of 0.92 eV, against a bar of 0.35 and 1.76 for predicting no change", "least_change_taken_as_resolved": "0.95 eV"}, "conduction offset": {"bar": "missed, with a mean error in a change of 0.70 eV, against a bar of 0.35 and 1.42 for predicting no change", "least_change_taken_as_resolved": "0.95 eV"}}}, "warnings": ["Nothing tests how far the two crystals would react in time, or whether this interface could be grown. Other faces, endings or oxygen contents can give very different values."], "caution": "Some of these results are doubtful; see the notes after them.", "substrate": {"formula": "KInTe2", "space_group": "I4/mcm", "lattice_lengths_A": [8.621, 8.621, 7.336], "face": "(110)", "cells_in_the_ending": 1, "outer_planes_before_relaxing": "K, Te at 0.9 Å (the cut goes through a plane of K₂, and leaves it partly filled, with K)", "on_the_relaxed_bare_face": "each element's outermost atom lies at a depth of 0.0 Å for K, 0.5 Å for Te and 2.7 Å for In", "hse06_gap_eV": 1.61, "r2scan_rvv10_gap_without_spin_orbit_coupling_eV": 1.31, "spin_orbit_coupling_included": true, "bare_ionisation_energy_eV": 3.75, "bare_electron_affinity_eV": 2.14}, "film": {"formula": "KAuO2", "space_group": "Pmmm", "lattice_lengths_A": [3.025, 3.519, 5.806], "face": "(001)", "cells_in_the_ending": 2, "outer_planes_before_relaxing": "K, O₂ at 1.6 Å, Au₂ at 2.9 Å", "on_the_relaxed_bare_face": "each element's outermost atom lies at a depth of 0.0 Å for K, 1.1 Å for O and 2.5 Å for Au", "note": "The lattice lengths are the unstrained crystal's, and the bare levels the strained film's.", "hse06_gap_eV": 2.9, "r2scan_rvv10_gap_without_spin_orbit_coupling_eV": 1.52, "spin_orbit_coupling_included": true, "bare_ionisation_energy_eV": 2.95, "bare_electron_affinity_eV": 0.05}, "fit": "8 cells of KAuO₂(001) on 2 of KInTe₂(110), with [010] along [001], in 89.4 Å² and 192 atoms; the film is strained by +4.2% and +0.8% in the plane and −1.1% along its normal", "values": {"valence_offset_eV": -0.94, "conduction_offset_eV": 0.35, "work_of_separation_J_per_m2": 0.63, "shortest_distance_across_A": 2.62, "interface_dipole_eV": -1.74, "alignment": "straddling (type I), with the lower conduction edge in KInTe₂ and the higher valence edge in KInTe₂"}, "standard_errors": {}, "definitions": {"valence_offset_eV": "The film's valence edge less the substrate's.", "conduction_offset_eV": "The film's conduction edge less the substrate's.", "work_of_separation_J_per_m2": "The energy to part the interface into two relaxed slabs, with the film still strained.", "shortest_distance_across_A": "The shortest distance between an atom of the substrate and one of the film.", "interface_dipole_eV": "How far joining raises the film's levels against the substrate's, from where a common vacuum level puts them."}, "search": ["the learned potential PET-MAD, with D3's dispersion, relaxed 32 placings, and has a work of separation of 0.69 J/m² for this one", "KInTe₂ ends, before relaxing and in one cell of its face, in K, Te at 0.9 Å (the cut goes through a plane of K₂, and leaves it partly filled, with K)", "KAuO₂(001) is made neutral by a partly filled outer plane, and ends, before relaxing and in 2 cells of its face, in K, O₂ at 1.6 Å, Au₂ at 2.9 Å"], "other_endings": [], "bonding": "shortest distance across 2.62 Å (O–K, the film's atom first); contacts within 1.17 times their covalent radii and 0.7 Å of both atoms' shortest: O–K 8.9 per nm² at 2.62–2.84 Å, Au–K 4.5 per nm² at 3.22–3.31 Å, K–Te 7.8 per nm² at 3.29–3.75 Å, K–K 3.4 per nm² at 3.31 Å, K–In 1.1 per nm² at 3.89 Å", "structure": {"cell_A": [[3.782, 6.286, 0.0], [-10.447, 6.286, 0.0], [0.0, 0.0, 60.48]], "symbols": "K Te In In Te Te Te K K Te In In Te Te Te K K Te In In Te Te Te K K Te In In Te Te Te K K Te In In Te Te Te K K Te In In Te Te Te K K Te In In Te Te Te K K Te In In Te Te Te K K O O Au Au O O K K O O Au Au O O K K O O Au Au O O K K O O Au Au O O K K O O Au Au O O K K O O Au Au O O K K O O Au Au O O K K O O Au Au O O K K O O Au Au O O K K O O Au Au O O K K O O Au Au O O K K O O Au Au O O K K O O Au Au O O K K O O Au Au O O K K O O Au Au O O K K O O Au Au O O K", "substrate_atoms": 64, "positions_from_the_learned_potential_A": [[-7.6, 10.99, 6.81], [-5.93, 7.86, 7.28], [-6.9, 6.31, 9.47], [-1.64, 3.11, 9.47], [-2.54, 5.8, 9.51], [1.11, 3.63, 9.51], [-5.94, 7.85, 11.63], [0.95, 1.57, 12.53], [2.84, 4.71, 12.53], [-0.72, 4.71, 13.43], [-1.67, 3.14, 15.58], [-6.89, 6.29, 15.58], [-7.79, 8.97, 15.58], [-4.1, 6.75, 15.58], [-0.72, 4.71, 17.73], [-7.61, 11.0, 18.63], [0.95, 1.57, 18.63], [-5.94, 7.86, 19.52], [-6.89, 6.29, 21.68], [-1.67, 3.14, 21.68], [-2.57, 5.82, 21.68], [1.12, 3.6, 21.68], [-5.94, 7.86, 23.83], [0.95, 1.57, 24.72], [-7.61, 11.0, 24.72], [-0.72, 4.72, 25.46], [-1.67, 3.15, 27.59], [-6.9, 6.28, 27.63], [-7.77, 8.96, 27.84], [-4.13, 6.76, 27.84], [-0.74, 4.71, 29.71], [-2.39, 1.99, 31.2], [-4.27, 4.71, 6.81], [-2.6, 1.57, 7.28], [0.21, 6.31, 9.47], [-4.98, 9.4, 9.47], [-5.88, 12.09, 9.51], [-6.0, 3.63, 9.51], [1.17, 7.85, 11.63], [-2.39, 7.86, 12.53], [-4.28, 4.71, 12.53], [-7.84, 4.71, 13.43], [-5.0, 9.43, 15.58], [0.22, 6.29, 15.58], [-0.68, 8.97, 15.58], [-0.77, 0.46, 15.58], [-4.05, 11.0, 17.73], [-4.28, 4.71, 18.63], [-2.39, 7.86, 18.63], [-2.61, 1.57, 19.52], [0.22, 6.29, 21.68], [-5.0, 9.43, 21.68], [-9.68, 5.82, 21.68], [-5.99, 3.6, 21.68], [1.17, 7.86, 23.83], [-2.39, 7.86, 24.72], [-4.28, 4.71, 24.72], [-7.83, 4.72, 25.46], [-5.0, 9.43, 27.59], [0.22, 6.29, 27.62], [-0.66, 8.96, 27.84], [2.99, 6.76, 27.84], [-4.08, 11.0, 29.71], [-2.83, 6.67, 31.31], [-3.08, 6.77, 53.67], [-3.44, 9.13, 52.51], [-5.33, 5.98, 52.51], [-4.05, 5.15, 51.19], [-2.1, 8.39, 51.19], [-3.44, 9.12, 49.86], [-5.33, 5.98, 49.86], [-3.07, 6.76, 48.32], [-4.96, 3.62, 48.32], [-3.43, 9.12, 46.78], [-5.33, 5.98, 46.78], [-4.02, 5.19, 45.45], [-2.13, 8.33, 45.45], [-3.43, 9.12, 44.12], [-5.32, 5.98, 44.12], [-3.07, 6.76, 42.58], [-4.96, 3.62, 42.58], [-3.43, 9.12, 41.03], [-5.33, 5.98, 41.03], [-4.02, 5.19, 39.71], [-2.13, 8.33, 39.71], [-3.43, 9.12, 38.38], [-5.32, 5.98, 38.38], [-3.07, 6.76, 36.83], [-4.96, 3.62, 36.83], [-3.46, 9.11, 35.29], [-5.33, 6.01, 35.29], [-4.02, 5.2, 33.99], [-2.13, 8.34, 33.98], [-3.46, 9.03, 32.65], [-5.26, 6.06, 32.65], [-5.17, 3.79, 31.31], [2.14, 3.63, 53.67], [1.79, 5.99, 52.51], [-0.11, 2.84, 52.51], [1.17, 2.0, 51.19], [3.12, 5.25, 51.19], [1.78, 5.98, 49.86], [-0.11, 2.84, 49.86], [2.15, 3.62, 48.32], [0.26, 0.48, 48.32], [1.79, 5.98, 46.78], [-0.1, 2.83, 46.78], [1.2, 2.05, 45.45], [3.1, 5.19, 45.45], [1.79, 5.98, 44.12], [-0.1, 2.83, 44.12], [2.15, 3.62, 42.58], [0.26, 0.48, 42.58], [1.79, 5.98, 41.03], [-0.1, 2.83, 41.03], [1.2, 2.05, 39.71], [3.1, 5.19, 39.71], [1.79, 5.98, 38.38], [-0.1, 2.83, 38.38], [2.15, 3.62, 36.83], [0.26, 0.48, 36.83], [1.78, 6.0, 35.29], [-0.13, 2.82, 35.29], [1.2, 2.05, 33.99], [3.09, 5.2, 33.99], [1.86, 6.06, 32.65], [-0.12, 2.75, 32.65], [-9.95, 6.66, 31.31], [-7.59, 5.2, 53.67], [-7.94, 7.56, 52.51], [-6.05, 10.7, 52.51], [-4.77, 9.86, 51.19], [-6.6, 6.82, 51.19], [-7.94, 7.55, 49.86], [-6.05, 10.69, 49.86], [-7.58, 5.19, 48.32], [-5.69, 8.33, 48.32], [-7.94, 7.55, 46.78], [-6.05, 10.69, 46.78], [-4.74, 9.9, 45.45], [-6.63, 6.76, 45.45], [-7.94, 7.55, 44.12], [-6.04, 10.69, 44.12], [-7.58, 5.19, 42.58], [-5.69, 8.33, 42.58], [-7.94, 7.55, 41.03], [-6.05, 10.69, 41.03], [-4.74, 9.9, 39.71], [-6.63, 6.76, 39.71], [-7.94, 7.55, 38.38], [-6.04, 10.69, 38.38], [-7.58, 5.19, 36.83], [-5.69, 8.33, 36.83], [-7.92, 7.56, 35.29], [-6.05, 10.67, 35.29], [-4.75, 9.89, 33.95], [-6.62, 6.79, 33.95], [-7.91, 7.65, 32.65], [-6.11, 10.64, 32.65], [-5.72, 8.26, 31.19], [-2.36, 2.06, 53.67], [-2.72, 4.41, 52.51], [-0.83, 7.56, 52.51], [0.45, 6.72, 51.19], [-1.38, 3.68, 51.19], [-2.72, 4.41, 49.86], [-0.83, 7.55, 49.86], [-2.35, 2.05, 48.32], [-0.46, 5.19, 48.32], [-2.71, 4.41, 46.78], [-0.82, 7.55, 46.78], [0.48, 6.76, 45.45], [-1.41, 3.62, 45.45], [-2.71, 4.4, 44.12], [-0.82, 7.55, 44.12], [-2.35, 2.05, 42.58], [-0.46, 5.19, 42.58], [-2.71, 4.41, 41.03], [-0.82, 7.55, 41.03], [0.48, 6.76, 39.71], [-1.41, 3.62, 39.71], [-2.71, 4.4, 38.38], [-0.82, 7.55, 38.38], [-2.35, 2.05, 36.83], [-0.46, 5.19, 36.83], [-2.72, 4.39, 35.29], [-0.8, 7.56, 35.29], [0.5, 6.79, 33.95], [-1.42, 3.6, 33.95], [-2.78, 4.35, 32.65], [-0.79, 7.65, 32.65], [1.95, 3.79, 31.32]], "relaxed_positions_A": [[-7.6, 10.99, 6.81], [-5.93, 7.86, 7.28], [-6.9, 6.31, 9.47], [-1.64, 3.11, 9.47], [-2.54, 5.8, 9.51], [1.11, 3.63, 9.51], [-5.94, 7.85, 11.63], [0.95, 1.57, 12.53], [2.84, 4.71, 12.53], [-0.72, 4.71, 13.43], [-1.67, 3.14, 15.58], [-6.89, 6.29, 15.58], [-7.79, 8.97, 15.58], [-4.1, 6.75, 15.58], [-0.72, 4.71, 17.73], [-7.61, 11.0, 18.63], [0.95, 1.57, 18.63], [-5.94, 7.86, 19.52], [-6.89, 6.29, 21.68], [-1.67, 3.14, 21.68], [-2.57, 5.82, 21.68], [1.12, 3.6, 21.68], [-5.94, 7.86, 23.83], [0.95, 1.57, 24.72], [-7.61, 11.0, 24.72], [-0.72, 4.72, 25.45], [-1.68, 3.14, 27.58], [-6.9, 6.29, 27.62], [-7.78, 8.96, 27.83], [-4.12, 6.76, 27.83], [-0.74, 4.71, 29.69], [-2.39, 1.99, 31.22], [-4.27, 4.71, 6.81], [-2.6, 1.57, 7.28], [0.21, 6.31, 9.47], [-4.98, 9.4, 9.47], [-5.88, 12.09, 9.51], [-6.0, 3.63, 9.51], [1.17, 7.85, 11.63], [-2.39, 7.86, 12.53], [-4.28, 4.71, 12.53], [-7.84, 4.71, 13.43], [-5.0, 9.43, 15.58], [0.22, 6.29, 15.58], [-0.68, 8.97, 15.58], [-0.77, 0.46, 15.58], [-4.05, 11.0, 17.73], [-4.28, 4.71, 18.63], [-2.39, 7.86, 18.63], [-2.61, 1.57, 19.52], [0.22, 6.29, 21.68], [-5.0, 9.43, 21.68], [-9.68, 5.82, 21.68], [-5.99, 3.6, 21.68], [1.17, 7.86, 23.83], [-2.39, 7.86, 24.72], [-4.28, 4.71, 24.72], [-7.83, 4.72, 25.45], [-5.01, 9.43, 27.58], [0.22, 6.29, 27.61], [-0.67, 8.96, 27.83], [2.99, 6.76, 27.83], [-4.08, 10.99, 29.69], [-2.82, 6.66, 31.33], [-3.08, 6.77, 53.67], [-3.43, 9.13, 52.51], [-5.33, 5.99, 52.51], [-4.05, 5.15, 51.19], [-2.1, 8.39, 51.19], [-3.44, 9.12, 49.86], [-5.33, 5.98, 49.86], [-3.07, 6.76, 48.32], [-4.96, 3.62, 48.32], [-3.43, 9.12, 46.77], [-5.32, 5.98, 46.77], [-4.02, 5.19, 45.45], [-2.13, 8.34, 45.45], [-3.43, 9.12, 44.12], [-5.32, 5.98, 44.12], [-3.07, 6.76, 42.58], [-4.96, 3.62, 42.58], [-3.43, 9.12, 41.03], [-5.32, 5.98, 41.03], [-4.02, 5.19, 39.7], [-2.13, 8.34, 39.7], [-3.43, 9.12, 38.37], [-5.32, 5.98, 38.37], [-3.07, 6.76, 36.83], [-4.96, 3.62, 36.83], [-3.46, 9.11, 35.29], [-5.33, 6.0, 35.3], [-4.02, 5.2, 33.99], [-2.13, 8.34, 33.99], [-3.46, 9.04, 32.66], [-5.26, 6.05, 32.66], [-5.16, 3.79, 31.33], [2.14, 3.63, 53.67], [1.79, 5.99, 52.51], [-0.1, 2.84, 52.51], [1.17, 2.01, 51.19], [3.12, 5.25, 51.19], [1.79, 5.98, 49.86], [-0.11, 2.84, 49.86], [2.15, 3.62, 48.32], [0.26, 0.48, 48.32], [1.79, 5.98, 46.77], [-0.1, 2.84, 46.77], [1.21, 2.05, 45.45], [3.1, 5.19, 45.45], [1.79, 5.98, 44.12], [-0.1, 2.84, 44.12], [2.15, 3.62, 42.58], [0.26, 0.48, 42.58], [1.79, 5.98, 41.03], [-0.1, 2.84, 41.03], [1.21, 2.05, 39.7], [3.1, 5.19, 39.7], [1.79, 5.98, 38.37], [-0.1, 2.84, 38.37], [2.15, 3.62, 36.83], [0.26, 0.48, 36.83], [1.79, 6.0, 35.3], [-0.12, 2.82, 35.29], [1.21, 2.05, 33.99], [3.1, 5.2, 33.99], [1.86, 6.05, 32.66], [-0.12, 2.75, 32.66], [-9.94, 6.66, 31.33], [-7.58, 5.2, 53.67], [-7.94, 7.56, 52.51], [-6.05, 10.7, 52.51], [-4.77, 9.86, 51.19], [-6.6, 6.82, 51.19], [-7.94, 7.55, 49.86], [-6.05, 10.7, 49.86], [-7.57, 5.19, 48.32], [-5.68, 8.34, 48.32], [-7.93, 7.55, 46.77], [-6.04, 10.69, 46.77], [-4.74, 9.91, 45.45], [-6.63, 6.76, 45.45], [-7.93, 7.55, 44.12], [-6.04, 10.69, 44.12], [-7.57, 5.19, 42.58], [-5.68, 8.34, 42.58], [-7.93, 7.55, 41.03], [-6.04, 10.69, 41.03], [-4.74, 9.91, 39.7], [-6.63, 6.76, 39.7], [-7.93, 7.55, 38.37], [-6.04, 10.69, 38.37], [-7.57, 5.19, 36.83], [-5.68, 8.34, 36.83], [-7.91, 7.56, 35.3], [-6.05, 10.67, 35.29], [-4.76, 9.88, 33.96], [-6.61, 6.8, 33.96], [-7.9, 7.64, 32.66], [-6.11, 10.63, 32.66], [-5.72, 8.27, 31.22], [-2.36, 2.06, 53.67], [-2.71, 4.42, 52.51], [-0.82, 7.56, 52.51], [0.45, 6.72, 51.19], [-1.38, 3.68, 51.19], [-2.72, 4.41, 49.86], [-0.83, 7.55, 49.86], [-2.35, 2.05, 48.32], [-0.46, 5.19, 48.32], [-2.71, 4.41, 46.77], [-0.82, 7.55, 46.77], [0.49, 6.76, 45.45], [-1.41, 3.62, 45.45], [-2.71, 4.41, 44.12], [-0.82, 7.55, 44.12], [-2.35, 2.05, 42.58], [-0.46, 5.19, 42.58], [-2.71, 4.41, 41.03], [-0.82, 7.55, 41.03], [0.49, 6.76, 39.7], [-1.41, 3.62, 39.7], [-2.71, 4.41, 38.37], [-0.82, 7.55, 38.37], [-2.35, 2.05, 36.83], [-0.46, 5.19, 36.83], [-2.71, 4.38, 35.29], [-0.8, 7.56, 35.3], [0.5, 6.8, 33.96], [-1.42, 3.59, 33.96], [-2.78, 4.35, 32.66], [-0.78, 7.64, 32.66], [1.95, 3.79, 31.33]], "largest_force_eV_per_A": 0.02}, "notes_on_the_results": {"warnings": ["KInTe₂'s bare levels, and so the dipole, are those of its partly filled plane, and may be far from a real surface's. So may the line-up, where the crystals hardly bond.", "KAuO₂'s bare levels, and so the dipole, are those of its partly filled plane, and may be far from a real surface's. So may the line-up, where the crystals hardly bond.", "The joined cell has rearranged, moving an atom of K in KInTe₂ by 3.4 Å and an atom of K in KAuO₂ by 2.8 Å, and another search could end elsewhere."]}, "run_times": ["structure search with the learned potential PET-MAD and D3 (192 atoms): 581 s on 16 vCPUs (Intel Xeon).", "r²SCAN+rVV10 potentials and edges of a bulk crystal in our DFT code, 2 runs (4 to 8 atoms): 5 s each on 16 vCPUs (AMD EPYC).", "HSE06 band edges of a bulk crystal in our DFT code, 2 runs (4 to 8 atoms): 8 to 10 s each on 16 vCPUs (AMD EPYC, Intel Xeon).", "r²SCAN+rVV10 relaxation of a slab in our DFT code, 3 runs (64 to 192 atoms): 55 to 401 s each on 16 vCPUs (Intel Xeon).", "r²SCAN+rVV10 single point of a slab in our DFT code, 3 runs (64 to 192 atoms): 51 to 589 s each on 16 vCPUs (Intel Xeon)."]}